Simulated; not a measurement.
{"series": "Adsorption of the methylaluminium chlorides on hydroxylated hexagonal La₂O₃(0001), with 10.0 OH per nm², beyond DFT", "what_changes": "the number of Cl", "about": "These values are gathered from the members' own records, and the series may have further members that aren't given here. A pair of members is compared in the methods that have both. The methods disagree on it if two put it in opposite orders, each by more than any stated margin, and it's otherwise too close to tell if one is within that margin. Signs are counted likewise. A percentage is null where the mean size is within the margin. Agreement between methods doesn't show that they're right.", "quantities": [{"quantity": "adsorption energy, in eV", "methods_and_checks": ["Plane-wave PAW DFT, with one adsorbate in a periodic slab's cell. A learned potential proposed the poses, r²SCAN+rVV10 relaxed the best, and the other functionals took its lowest structure, which they relaxed again on metals and left as it was elsewhere, so another form may be lower in them. Each value is for the lowest structure found in which the adsorbate stays whole, counted from the clean slab and the free adsorbate, and is negative for binding. A member that reacted in every start, or in effect in its lowest structure, is missing. Reactions weren't searched for and no barrier was calculated, so a member with no remark on a lower product may be only metastable too. Members can also differ in their cell, as each one's coverage shows, and unlike surfaces in their slab's thickness and in how fully they're ended. The methods beyond DFT are single points on r²SCAN+rVV10's structures. The RPA takes the whole slab and PBEsol's orbitals, and rSE adds renormalised single excitations. A CCSD(T)-corrected value is RPA+rSE's on the slab, or failing that r²SCAN+rVV10's, plus CCSD(T)'s difference from it on a capped cluster."], "members": [{"member": "AlMe3", "note": "0.8 per nm²; Al bonded to the surface's O at 1.80 Å, with 3 La–O bonds of the slab opened; counted from a metastable form of the clean slab; counted from the monomer, though its vapour can be largely dimers; in r²SCAN+rVV10 its class is unchecked against measurements; in RPA+rSE its class is unchecked against measurements", "RPA+rSE": -2.27, "RPA": -1.99, "r²SCAN+rVV10": -2.33, "rev-vdW-DF2": -1.9, "RPBE-D3": -1.8, "HSE06-D3": -2.41, "ωB97M-V": -2.38}, {"member": "AlMe2Cl", "note": "0.8 per nm²; Al bonded to the surface's O at 1.80 Å, hydrogen-bonded; counted from a metastable form of the clean slab; counted from the monomer, though its vapour can be largely dimers; in r²SCAN+rVV10 its class is unchecked against measurements; in RPA+rSE its class is unchecked against measurements", "RPA+rSE": -2.65, "RPA": -2.57, "r²SCAN+rVV10": -2.82, "rev-vdW-DF2": -2.51, "RPBE-D3": -2.5, "HSE06-D3": -3.02, "ωB97M-V": -2.8}, {"member": "AlCl3", "note": "0.8 per nm²; Cl bonded to the surface's La at 3.01 Å, hydrogen-bonded, with 2 Al–Cl bonds much stretched, with 2 La–O bonds of the slab opened; counted from a metastable form of the clean slab; counted from the monomer, though its vapour can be largely dimers; in r²SCAN+rVV10 its class is unchecked against measurements; its own record has a doubt; in RPA+rSE its class is unchecked against measurements", "RPA+rSE": -3.91, "RPA": -3.65, "r²SCAN+rVV10": -4.06, "rev-vdW-DF2": -3.6, "RPBE-D3": -3.34, "HSE06-D3": -4.31, "ωB97M-V": -4.16}], "agreement": {"margin": 0.05, "all methods": {"on_each_member's_sign": {"agree": 3, "disagree": 0}, "on_each_pair's_order": {"agree": 3, "disagree": 0}}, "RPA against RPA+rSE": {"on_each_member's_sign": {"agree": 3, "disagree": 0}, "on_each_pair's_order": {"agree": 3, "disagree": 0}, "mean_difference": 0.207, "mean_absolute_difference_as_percent_of_the_mean_size": 7.0, "mean_absolute_difference_in_changes_between_members_as_percent_of_their_mean_size": 12.2}, "r²SCAN+rVV10 against RPA+rSE": {"on_each_member's_sign": {"agree": 3, "disagree": 0}, "on_each_pair's_order": {"agree": 3, "disagree": 0}, "mean_difference": -0.127, "mean_absolute_difference_as_percent_of_the_mean_size": 4.3, "mean_absolute_difference_in_changes_between_members_as_percent_of_their_mean_size": 6.7}, "rev-vdW-DF2 against RPA+rSE": {"on_each_member's_sign": {"agree": 3, "disagree": 0}, "on_each_pair's_order": {"agree": 3, "disagree": 0}, "mean_difference": 0.273, "mean_absolute_difference_as_percent_of_the_mean_size": 9.3, "mean_absolute_difference_in_changes_between_members_as_percent_of_their_mean_size": 14.0}, "RPBE-D3 against RPA+rSE": {"on_each_member's_sign": {"agree": 3, "disagree": 0}, "on_each_pair's_order": {"agree": 3, "disagree": 0}, "mean_difference": 0.397, "mean_absolute_difference_as_percent_of_the_mean_size": 13.5, "mean_absolute_difference_in_changes_between_members_as_percent_of_their_mean_size": 25.6}, "HSE06-D3 against RPA+rSE": {"on_each_member's_sign": {"agree": 3, "disagree": 0}, "on_each_pair's_order": {"agree": 3, "disagree": 0}, "mean_difference": -0.303, "mean_absolute_difference_as_percent_of_the_mean_size": 10.3, "mean_absolute_difference_in_changes_between_members_as_percent_of_their_mean_size": 15.9}, "ωB97M-V against RPA+rSE": {"on_each_member's_sign": {"agree": 3, "disagree": 0}, "on_each_pair's_order": {"agree": 3, "disagree": 0}, "mean_difference": -0.17, "mean_absolute_difference_as_percent_of_the_mean_size": 5.8, "mean_absolute_difference_in_changes_between_members_as_percent_of_their_mean_size": 8.5}}}]}